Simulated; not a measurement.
{"material": "amorphous Si₆₁Ta₃₂Al₇ oxynitride with 32% N", "family": "silicate, aluminate and oxynitride glasses", "design": {"Al": 7, "Mg": 0, "Sr": 0, "La": 0, "Y": 0, "Sc": 0, "Ta": 32, "Ti": 0, "nitrogen": 32}, "nominal_atomic_percent": {"Si": 21.54, "Ta": 11.3, "Al": 2.47, "O": 43.99, "N": 20.7}, "method": "One small cell of this glass, which a learned potential quenched from the melt. r²SCAN in the DFT code relaxed the atoms without spin, in a cell whose volume the potential had set, and HSE06 was run on the result. A gap lies between a cell's highest filled and lowest empty levels at Γ, so tail and defect states count. The formation energy is from the elements' crystals and O₂ and N₂ molecules, with no correction. The quench is many orders of magnitude faster than any real melt's, and the glass has no hydrogen or pores, so a deposited film may be denser or lighter. This composition may crystallise, unmix or lose nitrogen when it is really melted.", "check_against_measurements": "None of these values has been checked against measurements.", "atoms_in_the_cell": {"Al": 2, "N": 17, "O": 36, "Si": 18, "Ta": 9}, "shows_crystalline_order": false, "formation_energy_ev_per_atom": -2.239, "r2scan_gap_ev": 2.453, "hse06_gap_ev": 3.349, "relaxation": {"converged": true, "steps": 9, "energy_change_ev": -0.406, "largest_force_left_ev_per_angstrom": 0.047}, "structure_from_the_learned_potential": {"cubic_cell_side_angstrom": 10.474, "positions_angstrom": {"Al": [[7.006, 9.073, 5.013], [9.422, 8.861, 7.649]], "N": [[8.344, 4.912, 1.459], [8.425, 3.397, 7.524], [1.027, 8.172, 5.036], [2.212, 9.623, 2.849], [7.53, 5.171, 5.391], [1.344, 6.965, 1.631], [4.175, 5.087, 8.817], [8.165, 10.458, 0.681], [8.984, 2.123, 2.316], [7.289, 2.582, 4.87], [3.298, 4.716, 1.164], [10.307, 5.559, 6.073], [5.819, 2.991, 2.402], [9.715, 4.733, 9.358], [6.051, 6.532, 7.29], [2.5, 6.237, 6.471], [9.215, 6.906, 3.917]], "O": [[2.443, 5.308, 3.733], [4.424, 2.029, 10.234], [5.89, 3.871, 7.044], [8.637, 8.966, 5.931], [4.615, 1.876, 5.75], [3.498, 7.604, 4.293], [5.438, 8.408, 9.086], [7.953, 8.308, 8.388], [10.243, 10.158, 8.486], [4.164, 9.908, 0.204], [3.919, 1.449, 3.127], [1.11, 9.341, 0.234], [8.147, 2.576, 10.22], [6.836, 4.723, 9.334], [6.068, 9.236, 6.738], [4.419, 0.416, 8.162], [9.735, 0.316, 4.526], [2.175, 0.687, 9.273], [0.251, 7.715, 7.534], [4.772, 5.445, 5.099], [4.099, 7.161, 0.402], [7.843, 9.214, 3.391], [0.658, 4.556, 1.746], [3.123, 9.876, 5.497], [9.074, 7.438, 0.565], [2.086, 6.092, 9.373], [6.302, 7.537, 4.755], [2.441, 1.704, 1.337], [10.469, 2.738, 5.931], [5.904, 0.007, 4.637], [10.452, 1.284, 0.108], [1.735, 4.005, 7.797], [6.256, 8.419, 1.14], [1.356, 1.72, 3.649], [10.165, 9.055, 2.368], [9.355, 4.09, 3.968]], "Si": [[0.705, 0.109, 9.717], [1.953, 5.473, 2.151], [9.118, 5.524, 4.798], [1.162, 8.643, 1.691], [2.457, 8.832, 4.385], [6.459, 8.075, 7.912], [0.896, 6.954, 6.296], [3.467, 5.797, 10.262], [5.741, 5.065, 8.168], [3.301, 6.103, 4.903], [7.313, 3.661, 6.233], [4.988, 8.491, 0.144], [2.66, 5.349, 7.983], [2.403, 0.867, 2.737], [3.739, 0.635, 9.643], [6.172, 6.2, 5.583], [8.234, 3.85, 9.204], [8.938, 1.466, 0.688]], "Ta": [[4.618, 0.092, 6.353], [10.341, 4.064, 7.321], [10.057, 2.057, 4.147], [9.721, 8.672, 4.262], [5.671, 1.862, 4.138], [7.81, 3.6, 2.673], [8.104, 8.848, 1.486], [9.893, 5.674, 0.676], [4.042, 2.852, 1.404]]}}, "structure_relaxed_by_dft": {"cubic_cell_side_angstrom": 10.474, "positions_angstrom": {"Al": [[7.013, 9.035, 4.967], [9.421, 8.878, 7.661]], "N": [[8.331, 4.926, 1.432], [8.414, 3.437, 7.532], [0.997, 8.159, 5.064], [2.201, 9.677, 2.914], [7.465, 5.081, 5.287], [1.438, 7.023, 1.688], [4.185, 5.154, 8.822], [8.256, 10.425, 0.642], [8.919, 2.141, 2.302], [7.279, 2.471, 4.973], [3.315, 4.703, 1.195], [10.268, 5.531, 6.105], [5.855, 2.971, 2.45], [9.718, 4.712, 9.363], [6.128, 6.499, 7.252], [2.478, 6.257, 6.516], [9.226, 6.861, 3.937]], "O": [[2.409, 5.317, 3.781], [4.45, 2.049, 10.252], [5.872, 3.864, 7.055], [8.633, 8.942, 5.903], [4.634, 1.843, 5.7], [3.484, 7.622, 4.335], [5.37, 8.347, 9.009], [7.926, 8.368, 8.384], [10.273, 10.16, 8.503], [4.178, 9.907, 0.154], [3.869, 1.596, 3.168], [1.174, 9.417, 0.282], [8.113, 2.548, 10.185], [6.828, 4.734, 9.351], [6.05, 9.201, 6.676], [4.434, 0.449, 8.148], [9.736, 0.325, 4.525], [2.19, 0.728, 9.253], [0.214, 7.679, 7.574], [4.734, 5.448, 5.104], [4.1, 7.177, 0.414], [7.866, 9.231, 3.367], [0.67, 4.615, 1.73], [3.101, 9.884, 5.555], [9.126, 7.424, 0.518], [2.076, 6.087, 9.432], [6.334, 7.486, 4.691], [2.475, 1.674, 1.313], [10.455, 2.69, 5.949], [5.843, 10.393, 4.579], [10.462, 1.348, 0.082], [1.719, 4.046, 7.841], [6.274, 8.43, 1.061], [1.314, 1.799, 3.577], [10.169, 9.031, 2.343], [9.36, 4.065, 3.981]], "Si": [[0.722, 0.141, 9.732], [1.96, 5.51, 2.191], [9.082, 5.483, 4.823], [1.203, 8.673, 1.713], [2.426, 8.839, 4.431], [6.46, 8.06, 7.877], [0.869, 6.954, 6.327], [3.474, 5.806, 10.301], [5.753, 5.068, 8.173], [3.27, 6.114, 4.937], [7.292, 3.616, 6.259], [4.999, 8.483, 0.089], [2.649, 5.378, 8.028], [2.402, 0.917, 2.754], [3.749, 0.658, 9.635], [6.157, 6.177, 5.545], [8.22, 3.859, 9.211], [8.94, 1.48, 0.657]], "Ta": [[4.636, 0.078, 6.341], [10.348, 4.021, 7.318], [10.044, 2.034, 4.167], [9.699, 8.61, 4.218], [5.755, 1.8, 4.125], [7.833, 3.668, 2.683], [8.125, 8.829, 1.449], [9.891, 5.66, 0.628], [4.061, 2.844, 1.44]]}}, "run_times": ["a learned potential's quench at 7 K/ps in LAMMPS, 4 melts to a run, 4 runs (399 to 402 atoms): 3,686 to 4,222 s each on 4 vCPUs (AMD EPYC).", "a learned potential's quench of 6 small cells in LAMMPS (82 atoms): 227 s on 4 vCPUs (AMD EPYC).", "r²SCAN relaxation, 6 runs (79 to 82 atoms): 29 to 209 s each on 16 vCPUs (AMD EPYC, Intel Xeon).", "r²SCAN single point, 6 runs (79 to 82 atoms): 7 to 35 s each on 16 vCPUs (AMD EPYC, Intel Xeon).", "HSE06 single point, 6 runs (79 to 82 atoms): 13 to 43 s each on 16 vCPUs (AMD EPYC, Intel Xeon)."]}